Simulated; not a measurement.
{"formula": "RaBe2H6", "space_group": "C2/c", "property": "effective masses", "method": {"name": "r²SCAN without spin–orbit coupling or phonons, as the bare bands' conductivity masses, averaged over each edge's carriers at 300 K", "program": "The DFT code and BoltzTraP2 26.3.1", "known_error": "In our tests against HSE06 with spin–orbit coupling, r²SCAN's mean masses were 8% off for the electrons of 12 semiconductors and 13% off for the holes of nine, which were mostly too light."}, "notes": ["A carrier's mass is the harmonic mean over directions.", "The distance to the next band is the least at one k-point, among the states within 0.1 eV of the edge.", "The remaining notes are on the crystal's structure and ground state.", "Nearly all the compounds of Ra from which the hull is built are copies of like elements' compounds, so a missing competing phase is likelier than usual.", "The gap in r²SCAN is typically 20 to 30% too narrow, by our tests."], "values": {"electron_mass_mₑ": 0.53, "electron_masses_by_direction_mₑ": {"at 3° from the normal to the bc plane": 0.28, "at 3° from c": 0.77, "along b": 1.3}, "electron_density_of_states_mass_mₑ": 0.64, "effective_density_of_conduction_states_at_300_K_per_cm3": 1.3e+19, "conduction_bottom_at": "Γ", "distance_to_the_next_conduction_band_eV": 1.22, "hole_mass_mₑ": 1.6, "hole_masses_by_direction_mₑ": {"at 26° from [101]": 0.84, "along b": 2.1, "at 17° from [10−1]": 4.1}, "hole_density_of_states_mass_mₑ": 2.9, "effective_density_of_valence_states_at_300_K_per_cm3": 1.3e+20, "valence_top_at": "Γ", "distance_to_the_next_valence_band_eV": 0.18}, "structure": {"cell": {"a": 9.565, "b": 10.228, "c": 4.322, "beta": 109.34}, "sites": [["Ra", "4e", 0, 0.1947, 0.25], ["Be", "8f", 0.209, 0.4397, 0.9629], ["H", "8f", 0.1344, 0.0612, 0.8973], ["H", "8f", 0.1558, 0.3212, 0.8007], ["H", "8f", 0.1491, 0.4494, 0.2352]], "relaxed_in": "r²SCAN", "starting_structure": "a guess, made by putting other elements into another crystal's structure, with its cell estimated from like compounds, by learned potentials and a fit to DFT's volumes"}, "ground_state": {"method": "r²SCAN", "program": "dft", "energy_above_hull_meV_per_atom": 0, "magnetic_order": "none"}, "run_times": {"this_property": ["r²SCAN single point with band energies, 5 runs (18 atoms, 54 k-points): from 7 s (bands at 84 k-points) to 15 s (bands at 320 k-points) on 16 vCPUs (Intel Xeon), summing to 65 s.", "r²SCAN single point with band energies (18 atoms, 54 k-points, bands at 1 k-point): 5 s on 4 vCPUs (AMD EPYC).", "BoltzTraP2, band interpolation and Boltzmann transport (18 atoms, 3 bands, 565 irreducible k-points): 5 s on 4 vCPUs (AMD EPYC).", "Together these used 18 vCPU-minutes."]}}